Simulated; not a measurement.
{"series": "Sn clusters on bare wurtzite ZnO(10-10)", "what_changes": "the number of atoms", "about": "These values are gathered from the members' own records, and the series may have further members that aren't given here. A pair of members is compared in the methods that have both. The methods disagree on it if two put it in opposite orders, each by more than any stated margin, and it's otherwise too close to tell if one is within that margin. Signs are counted likewise. A percentage is null where the mean size is within the margin. Agreement between methods doesn't show that they're right.", "quantities": [{"quantity": "binding of the last atom, against a lone adatom, in eV", "methods_and_checks": ["Slab DFT in our DFT code, on the lowest flat and heaped clusters that a search with learned potentials and DFT found. Each semilocal method relaxed those, and any hybrid's or VASP's values are single points. A positive binding is a gain. One that breaks or much stretches a bond of the slab counts as reacted, and is used only where no other was found, or where most clusters react. A cluster is heaped if an atom sits on top of others, or stands over 1.2 Å above one and clearly further from the slab, so an upright one counts. Any other is called flat, and can be tilted, puckered or even three-dimensional. Either may be a saddle. This method missed our own marks against measurements. In r²SCAN+rVV10, dimers' binding on metals had a median error of 47% (0.09 eV; always guessing the measured median gives 34%), too strong in 6 of 14, with the right sign in 10 of 11 changes over 0.1 eV. Lone atoms' binding, nearly all on metals, had a median error of 26% (0.53 eV; always guessing the measured median gives 15%), too strong in 21 of 26, with the right sign in 48 of 62 changes over 0.1 eV. Whether the flat cluster of six is the lower gave the observed wetting in 50 of 59 pairs, and wrongly said 'wets' in 9 and 'does not wet' in 0, while guessing that metals alone are wetted gets 50. No nitride, silica or passivated face was among these. The search can miss a form's lowest cluster, and the slab, its mesh or a sheet's cell can be too small. A search of twice the effort from another seed, on 25 random pairs whose surface mostly stays intact, ended over 0.1 eV lower for 8 of 129 structures and as much higher for 1 (by at most 1.2 eV, or 11% of that one's binding against free atoms). It found 6 forms that the first hadn't, and missed 3. With a denser mesh (and a metal one layer thicker) or a wider sheet, the binding per atom of 12 clusters of four against free atoms moved by at most 0.09 eV (2%). Heaped less flat moved by at most 0.11 eV (10% of its mean size), but for one case whose new search missed the lowest heap, by 2.0 eV."], "members": [{"member": "2 atoms", "note": "Its own record lists doubts.", "r²SCAN+rVV10": 1.05, "PBEsol": 0.91, "rev-vdW-DF2": 0.72, "HSE06+D3(BJ)": 1.21}, {"member": "3 atoms", "note": "Its own record lists doubts.", "r²SCAN+rVV10": 1.38, "PBEsol": 1.42, "rev-vdW-DF2": 1.19}, {"member": "4 atoms", "note": "Its own record lists doubts.", "r²SCAN+rVV10": 0.94, "PBEsol": 0.79, "rev-vdW-DF2": 0.61}], "agreement": {"margin": 0.05, "all methods": {"on_each_member's_sign": {"agree": 3, "disagree": 0}, "on_each_pair's_order": {"agree": 3, "disagree": 0}}, "PBEsol against r²SCAN+rVV10": {"on_each_member's_sign": {"agree": 3, "disagree": 0}, "on_each_pair's_order": {"agree": 3, "disagree": 0}, "mean_difference": -0.0833, "mean_absolute_difference_as_percent_of_the_mean_size": 9.8, "mean_absolute_difference_in_changes_between_members_as_percent_of_their_mean_size": 43.2}, "rev-vdW-DF2 against r²SCAN+rVV10": {"on_each_member's_sign": {"agree": 3, "disagree": 0}, "on_each_pair's_order": {"agree": 3, "disagree": 0}, "mean_difference": -0.283, "mean_absolute_difference_as_percent_of_the_mean_size": 25.2, "mean_absolute_difference_in_changes_between_members_as_percent_of_their_mean_size": 31.8}}}, {"quantity": "heaped less flat, for the whole cluster (positive if flat is lower), in eV", "methods_and_checks": ["Slab DFT in our DFT code, on the lowest flat and heaped clusters that a search with learned potentials and DFT found. Each semilocal method relaxed those, and any hybrid's or VASP's values are single points. A positive binding is a gain. One that breaks or much stretches a bond of the slab counts as reacted, and is used only where no other was found, or where most clusters react. A cluster is heaped if an atom sits on top of others, or stands over 1.2 Å above one and clearly further from the slab, so an upright one counts. Any other is called flat, and can be tilted, puckered or even three-dimensional. Either may be a saddle. This method missed our own marks against measurements. In r²SCAN+rVV10, dimers' binding on metals had a median error of 47% (0.09 eV; always guessing the measured median gives 34%), too strong in 6 of 14, with the right sign in 10 of 11 changes over 0.1 eV. Lone atoms' binding, nearly all on metals, had a median error of 26% (0.53 eV; always guessing the measured median gives 15%), too strong in 21 of 26, with the right sign in 48 of 62 changes over 0.1 eV. Whether the flat cluster of six is the lower gave the observed wetting in 50 of 59 pairs, and wrongly said 'wets' in 9 and 'does not wet' in 0, while guessing that metals alone are wetted gets 50. No nitride, silica or passivated face was among these. The search can miss a form's lowest cluster, and the slab, its mesh or a sheet's cell can be too small. A search of twice the effort from another seed, on 25 random pairs whose surface mostly stays intact, ended over 0.1 eV lower for 8 of 129 structures and as much higher for 1 (by at most 1.2 eV, or 11% of that one's binding against free atoms). It found 6 forms that the first hadn't, and missed 3. With a denser mesh (and a metal one layer thicker) or a wider sheet, the binding per atom of 12 clusters of four against free atoms moved by at most 0.09 eV (2%). Heaped less flat moved by at most 0.11 eV (10% of its mean size), but for one case whose new search missed the lowest heap, by 2.0 eV."], "members": [{"member": "3 atoms", "note": "Its own record lists doubts.", "r²SCAN+rVV10": 1.43, "PBEsol": 1.44, "rev-vdW-DF2": 1.48}, {"member": "4 atoms", "note": "Its own record lists doubts.", "r²SCAN+rVV10": 0.81, "PBEsol": 0.67, "rev-vdW-DF2": 0.79, "HSE06+D3(BJ)": 0.77}], "agreement": {"margin": 0.05, "all methods": {"on_each_member's_sign": {"agree": 2, "disagree": 0}, "on_each_pair's_order": {"agree": 1, "disagree": 0}}, "PBEsol against r²SCAN+rVV10": {"on_each_member's_sign": {"agree": 2, "disagree": 0}, "on_each_pair's_order": {"agree": 1, "disagree": 0}, "mean_difference": -0.065, "mean_absolute_difference_as_percent_of_the_mean_size": 6.7, "mean_absolute_difference_in_changes_between_members_as_percent_of_their_mean_size": 24.2}, "rev-vdW-DF2 against r²SCAN+rVV10": {"on_each_member's_sign": {"agree": 2, "disagree": 0}, "on_each_pair's_order": {"agree": 1, "disagree": 0}, "mean_difference": 0.015, "mean_absolute_difference_as_percent_of_the_mean_size": 3.1, "mean_absolute_difference_in_changes_between_members_as_percent_of_their_mean_size": 11.3}}}]}